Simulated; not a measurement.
{"formula": "Cs5Se3", "space_group": "I4/m", "property": "Bader charges", "method": {"name": "r²SCAN+rVV10, with Bader's analysis of the density", "program": "our DFT code", "known_error": "In our tests on over 100 crystals, our DFT code's and VASP's mean charges of an element differed by 0.01 e in the median, and by about 0.3 e at most, in perchlorates, where our DFT code's match a calculation with all the electrons."}, "notes": ["Sites are numbered by element in the order of the structure's list, and are given only where an element's atoms differ by 0.05 e or more.", "A Bader charge is not an oxidation state: in a salt it's usually smaller, and in an alloy it also counts how the atoms share the space.", "Our own script averages the atoms' charges, and gives any maximum of the density on a bond between two like atoms of a non-metal or metalloid to those atoms."], "caution": "The crystal's structure or ground state is in some doubt; see the notes after the results.", "structure": {"cell": {"a": 13.908, "c": 6.714}, "sites": [["Cs", "4d", 0, 0.5, 0.25], ["Cs", "8h", 0.0858, 0.2115, 0], ["Cs", "8h", 0.2718, 0.409, 0], ["Se", "4e", 0, 0, 0.3205], ["Se", "8h", 0.1551, 0.6577, 0]], "relaxed_in": "r²SCAN+rVV10", "starting_structure": "a guess, made by putting other elements into another crystal's structure, and relaxing or resizing it with learned potentials"}, "values": {"mean_charges_e": {"Cs": 0.74, "Se": -1.23}, "charges_of_unlike_sites_e": {"Cs1": 0.69, "Cs2": 0.76, "Cs3": 0.75, "Se1": -0.77, "Se2": -1.46}, "mean_basin_volumes_Å3": {"Cs": 38.1, "Se": 44.7}}, "ground_state": {"method": "r²SCAN+rVV10", "program": "our DFT code", "energy_above_hull_meV_per_atom": 2, "magnetic_order": "none"}, "notes_on_the_results": {"notes": ["The remaining notes are on the crystal's structure and ground state.", "At its size, the gap in r²SCAN+rVV10 is typically 20 to 40% too narrow, by our tests, and can be under half the real one."]}, "run_times": {"this_property": ["Our DFT code, r²SCAN+rVV10 single point with Bader charges (16 atoms, 81 k-points): 26 s on 16 vCPUs (Intel Xeon)."]}}